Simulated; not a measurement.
{"formula": "RaAg6Se4", "space_group": "I4/mmm", "property": "orbital make-up of the electronic states", "method": {"name": "r²SCAN, with Löwdin's projections of the states", "program": "our DFT code", "known_error": "In our tests on 61 crystals, our DFT code and VASP agreed within 0.05 eV on a centre and 1 point on a share nine times in ten, but another choice of orbitals often changes a share by 10 to 60% of itself, and typically moves a centre by 0.1 eV, or by 0.3 for an early metal's d and 0.7 for a metal's p."}, "notes": ["Our DFT code projects the states on free atoms' orbitals, made orthogonal by Löwdin's method, and our own script averages over energy, so counts and shares are approximate.", "A shell's centre is the mean energy of the middle 80% of its filled states, over all its element's atoms, and its marks are the means around their 10% and 90% points. Its count includes its share of the bonds, so a formally empty shell has one too.", "Energies are from the Fermi level, and states are counted down to −12 eV, or −17 for Se 4p. A shell may have gaps between its marks, so its centre is a mean and needn't be a level. Weight in a distant band can pull a mark far out, and the centre too.", "Densities of states are of both spins, and are converged to about 5%, except beside narrow peaks and in dips. Those at the Fermi level are averaged over about 0.1 eV, so beside a steep edge they take in its tail.", "The rest of the states lies in shells that aren't named, such as most elements' outer s, or in no orbital, as between the atoms. Most metals' empty p shells aren't projected on, so their neighbours' counts and shares take in part of that weight.", "The empty d shell of Ra is projected on for the shares, and not for the counts.", "The d shell of Ra is wide enough to take in part of the neighbours' states, so its weight at the Fermi level can be too high.", "These states are calculated without spin–orbit coupling, which would split Se 4p.", "The remaining notes are on the crystal's structure and ground state.", "Nearly all the compounds of Ra from which the hull is built are copies of like elements' compounds, so a missing competing phase is likelier than usual.", "r²SCAN puts Cu's and Ag's filled d levels too high, so such a compound's gap is typically 0.6 to 1.1 eV too narrow, and can close."], "caution": "Some of these results are doubtful; see the notes after them.", "values": {"filled_shells": {"Ag 4d": {"electrons_per_atom": 9.9, "centre_eV": -3.97, "lower_mark_eV": -5.1, "upper_mark_eV": -2.4}, "Se 4p": {"electrons_per_atom": 5.0, "centre_eV": -3.09, "lower_mark_eV": -5.4, "upper_mark_eV": -0.8}}, "states_at_the_fermi_level_per_eV_per_atom": 0.011, "mean_states_per_eV_per_atom_in_ranges_from_the_fermi_level": {"−1.5 to 0 eV": 0.5, "−0.3 to 0 eV": 0.16, "0 to 0.3 eV": 0.003, "0 to 1.5 eV": 0.066}, "shares_at_the_fermi_level_percent": {"Se 4p": 70, "Ag 4d": 26, "Ra 6d": 1, "the rest": 3}, "states_at_the_fermi_level_per_eV_per_atom_of_its_element": {"Ag 4d": 0.005, "Ra 6d": 0.001, "Se 4p": 0.021}}, "structure": {"cell": {"a": 4.306, "c": 28.146}, "sites": [["Ag", "4d", 0, 0.5, 0.25], ["Ag", "8g", 0, 0.5, 0.1256], ["Ra", "2a", 0, 0, 0], ["Se", "4e", 0, 0, 0.1882], ["Se", "4e", 0, 0, 0.436]], "relaxed_in": "r²SCAN", "starting_structure": "a guess, made by putting other elements into another crystal's structure, with its cell estimated from like compounds, by learned potentials and a fit to DFT's volumes"}, "ground_state": {"method": "r²SCAN", "program": "our DFT code", "energy_above_hull_meV_per_atom": 34, "magnetic_order": "none"}, "notes_on_the_results": {"notes": ["Averaged over about 0.1 eV, the curve that gives the ranges' means has 0.057 at its own Fermi level, so the figures at the Fermi level depend much on how the states are smeared and sampled.", "Within 1.5 eV of the Fermi level the density of states, per eV and atom and averaged over about 0.1 eV, is highest (0.89) at the lower end of that range. Within 1.5 eV of the Fermi level it is lowest (0.004) at +0.20 eV."]}, "run_times": {"this_property": ["Our DFT code, r²SCAN single point with density of states, 2 runs (11 atoms, 8×8×8 k-mesh, 16×16×16 k-mesh for the density of states): 84 s to 1.8 min each on 16 vCPUs (Intel Xeon).", "Of these, the runs added for the analysis of the shells (methods run: r²SCAN) used 28 vCPU-minutes.", "Of these, the runs added for the analysis of the Fermi level (methods run: r²SCAN) used 22 vCPU-minutes.", "A calculation may also rest on runs that weren't added for it."]}}